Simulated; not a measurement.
{"subject": "Diffusion of N along the coincidence interface of Ir(111) with Ti-terminated TiN(111)", "series": ["Solutes and the host's own atoms diffusing along the coincidence interface of Ir(111) with Ti-terminated TiN(111), in which the moving element changes", "Diffusion of N along interfaces of Ir (fcc), in which the liner or cap changes"], "method": "Plane-wave PAW r²SCAN, at a cutoff of 570 eV, with no spin–orbit coupling, zero-point energy, tunnelling or entropy. The periodic cell has 187 sites and one defect, 10.9 Å from its images. Its size is fixed, as are the atoms at its second interface, 13.4 Å away through the Ir and 9.4 Å on the other side. The perfect crystal's cell has 108 sites, and meshes that are about as dense. A learned potential proposed the defect's forms and the hops between them, some of several atoms at once, from 4.5 Å into the Ir, where heights are negative, to 1.0 Å beyond the interface. The guest wasn't tried on the sites of the TiN or inside that, where it may lie lower. An optimiser of ours then relaxed on r²SCAN's forces the forms that might be lowest, and the forms and saddles of the lowest routes, aiming at 0.03 eV/Å, on 4 k-points and with a Gaussian smearing of 0.25 eV. Those runs had no spin. Hops in which atoms pass from site to site in a ring round the cell were left out. Each relaxed hop was traced from end to end, in steps that move no atom by more than about 1 Å, so a short one may have no points but its ends and its top. No frequencies were calculated. Each energy is a single point on 25 k-points, with a search for lower electronic states, extrapolated from a smearing of 0.15 eV. There the program solves a few k-points and interpolates to the rest, and the search's trials take a coarser mesh. The other methods are such single points on r²SCAN's deciding structures, on 25 k-points, scaled to their own volume of Ir: PBEsol (480 eV, lengths × 0.9959) and RPBE (480 eV, lengths × 1.011). Lengths, charges and moments are r²SCAN's. A route is a chain of hops that carries N on without end, at least partly along the named direction, and its migration barrier is its highest point over that defect's lowest form. Each activation energy counts from the lowest state in its own cell, so where the interface binds the mover it can have a higher one than the crystal and still carry more. An activation energy adds the cost of forming that defect from the lowest state of N in the same cell, with the host's atoms taken from or given to the perfect crystal. N was made to travel only as an interstitial.", "known_errors": "In random cases without a gap, a second search, twice as hard and on another potential, changed the easiest direction's value by 0.03 eV on average (2% of the mean value), and by over 0.1 eV in 4 of 32, and the other direction's by 0.02 eV on average (1% of the mean value), and by over 0.1 eV in 3 of 32. In tests, mostly of metals' grain boundaries, a new search in a cell of about twice the area changed the easiest direction's value by 0.15 eV on average (8% of the mean value), and by over 0.1 eV in 7 of 12, and the other direction's by 0.13 eV on average (6% of the mean value), and by over 0.1 eV in 3 of 11. One ordered boundary or interface at 0 K isn't a real one, which is more disordered and has many routes.", "lab_check": "This sort missed its lab check, of activation energies along wires' interfaces. Differences between liners or caps were off by 0.39 eV, or 128% of their measured size. Real liners and caps are often amorphous, and ours are crystals.", "clean_interface": {"method": "r²SCAN", "surface_cells_of_wire_and_partner": [16, 13], "angle_between_their_shortest_lattice_vectors_deg": 13.9, "wire_strain_percent": 0, "partner_principal_strains_percent": [0.8, 0.8], "wire_thickness_A": 13.4, "partner_thickness_A": 9.4, "wire_atoms_in_a_full_layer": 16, "wire_atoms_added_at_the_interface": 0, "wires_outer_layers": [{"atoms": 16, "spacing_from_the_partners_first_layer_A": 2.2}], "pairs_across_the_interface": {"Ir-N": {"shortest_A": 3.36}, "Ir-Ti": {"shortest_A": 2.41, "within_3.61_A": {"pairs_per_nm2": 46.9, "mean_A": 2.88}}}, "work_of_separation_J_m2": 5.85, "work_of_parting_one_layer_within_the_wire_J_m2": 3.65, "found_by": "learned potentials' searches over translations and the number of the wire's atoms, with the lowest forms relaxed in r²SCAN. The orientation and termination were chosen, and the interface was kept sharp."}, "in_the_perfect_crystal": [{"defect": "N on a site", "searched": {"PET-MAD": {"starts": 5, "forms": 1}, "r²SCAN": {"forms": 1}}, "forms": [{"form": "A", "N": {"neighbours_A": {"Ir": [1.96, 1.96, 1.96]}, "next_atom_beyond_those_A": 2.94, "Voronoi_volume_A3": 13.2, "from_the_nearest_Ir_site_A": 1.08, "Bader_charge_e": -0.76}, "over_the_lowest_form_eV": {"r²SCAN": 0.0}}], "lowest_form_over_the_lowest_state_of_N_here_eV": {"r²SCAN": 0.93, "PBEsol": 0.96, "RPBE": 0.81}}, {"defect": "N as an interstitial", "searched": {"PET-MAD": {"starts": 23, "forms": 2, "paths": 8}, "r²SCAN": {"forms": 2, "paths": 1}}, "forms": [{"form": "A", "N": {"neighbours_A": {"Ir": [1.9, 1.9, 1.9, 1.9]}, "next_atom_beyond_those_A": 3.2, "Voronoi_volume_A3": 10.3, "Bader_charge_e": -0.93}, "over_the_lowest_form_eV": {"r²SCAN": 0.0}}, {"form": "B", "N": {"neighbours_A": {"Ir": [2.04, 2.04, 2.04, 2.04, 2.04, 2.04]}, "next_atom_beyond_those_A": 3.37, "Voronoi_volume_A3": 8.5, "Bader_charge_e": -1.0}, "over_the_lowest_form_eV": {"r²SCAN": 1.35}}], "lowest_form_over_the_lowest_state_of_N_here_eV": {"r²SCAN": 0.0, "PBEsol": 0.0, "RPBE": 0.0}, "main_hops": [{"hop": 1, "between_forms": ["A", "B"], "atoms_that_move_A": [["N", 1.67]], "N_at_the_top": {"neighbours_A": {"Ir": [1.84, 1.84, 1.89]}, "next_atom_beyond_those_A": 2.37, "Voronoi_volume_A3": 9.4, "Bader_charge_e": -0.89}, "top_over_its_two_ends_eV": {"r²SCAN": [2.26, 0.91]}, "top_over_the_lowest_form_eV": {"r²SCAN": 2.26}}], "lowest_route_in_any_direction": {"hops_in_a_repeat": 2, "repeat_A": 2.72, "highest_hop": 1, "migration_barrier_eV": {"r²SCAN": 2.26, "PBEsol": 2.1, "RPBE": 2.01}}}], "at_the_interface": [{"defect": "N on a site", "searched": {"PET-MAD": {"starts": 28, "forms": 13}, "r²SCAN": {"forms": 1}}, "forms": [{"form": "A", "N": {"height_A": -0.08, "neighbours_A": {"Ti": [1.95, 2.04, 2.11], "Ir": [2.02, 2.1]}, "next_atom_beyond_those_A": 2.85, "Voronoi_volume_A3": 11.9, "from_the_nearest_Ir_site_A": 1.63, "Bader_charge_e": -1.36}, "over_the_lowest_form_eV": {"r²SCAN": 0.0}}], "lowest_form_over_the_lowest_state_of_N_here_eV": {"r²SCAN": 0.8, "PBEsol": 1.14, "RPBE": 0.81}}, {"defect": "N as an interstitial", "searched": {"PET-MAD": {"starts": 166, "forms": 50, "paths": 167}, "r²SCAN": {"forms": 9, "paths": 9, "further_tops_looked_at": 1}}, "forms": [{"form": "A", "N": {"height_A": -0.04, "neighbours_A": {"Ir": [2.03, 2.03, 2.03], "Ti": [2.14, 2.15, 2.15]}, "next_atom_beyond_those_A": 2.88, "Voronoi_volume_A3": 9.6, "Bader_charge_e": -1.27}, "over_the_lowest_form_eV": {"r²SCAN": 0.0}}, {"form": "B", "N": {"height_A": -0.04, "neighbours_A": {"Ir": [1.97, 2.03, 2.07], "Ti": [1.99, 2.15, 2.17]}, "next_atom_beyond_those_A": 2.84, "Voronoi_volume_A3": 8.8, "Bader_charge_e": -1.33}, "over_the_lowest_form_eV": {"r²SCAN": 0.18}}, {"form": "C", "N": {"height_A": -0.11, "neighbours_A": {"Ir": [1.96, 1.98, 2.06], "Ti": [2.0, 2.03]}, "next_atom_beyond_those_A": 2.61, "Voronoi_volume_A3": 9.2, "Bader_charge_e": -1.28}, "over_the_lowest_form_eV": {"r²SCAN": 0.44}}, {"form": "D", "N": {"height_A": -0.03, "neighbours_A": {"Ti": [2.0, 2.13, 2.18], "Ir": [2.02, 2.05, 2.11], "N": [2.47]}, "next_atom_beyond_those_A": 3.22, "Voronoi_volume_A3": 9.4, "Bader_charge_e": -1.31}, "over_the_lowest_form_eV": {"r²SCAN": 0.54}}, {"form": "E", "N": {"height_A": -0.05, "neighbours_A": {"Ir": [1.96, 2.03, 2.08], "Ti": [1.98, 2.17, 2.39]}, "next_atom_beyond_those_A": 2.77, "Voronoi_volume_A3": 9.6, "Bader_charge_e": -1.26}, "over_the_lowest_form_eV": {"r²SCAN": 0.76}}, {"form": "F", "N": {"height_A": -0.09, "neighbours_A": {"Ir": [1.96, 1.98, 2.0], "Ti": [2.03, 2.03, 2.45], "N": [2.53]}, "next_atom_beyond_those_A": 3.27, "Voronoi_volume_A3": 8.8, "Bader_charge_e": -1.25}, "over_the_lowest_form_eV": {"r²SCAN": 1.16}}, {"form": "G", "N": {"height_A": -0.13, "neighbours_A": {"Ti": [1.89, 2.18], "Ir": [1.9, 2.01, 2.06]}, "next_atom_beyond_those_A": 2.65, "Voronoi_volume_A3": 9.3, "Bader_charge_e": -1.27}, "over_the_lowest_form_eV": {"r²SCAN": 1.29}}, {"form": "H", "N": {"height_A": -0.13, "neighbours_A": {"Ti": [1.87], "Ir": [1.9, 2.01, 2.02]}, "next_atom_beyond_those_A": 2.39, "Voronoi_volume_A3": 9.1, "Bader_charge_e": -1.21}, "over_the_lowest_form_eV": {"r²SCAN": 1.44}}], "lowest_form_over_the_lowest_state_of_N_here_eV": {"r²SCAN": 0.0, "PBEsol": 0.0, "RPBE": 0.0}, "main_hops": [{"hop": 1, "between_forms": ["D", "E"], "atoms_that_move_A": [["N", 1.69]], "N_at_the_top": {"height_A": 0.04, "neighbours_A": {"Ti": [1.87, 1.99], "Ir": [1.9, 2.04]}, "next_atom_beyond_those_A": 2.56, "Voronoi_volume_A3": 9.7, "Bader_charge_e": -1.28}, "top_over_its_two_ends_eV": {"r²SCAN": [1.12, 0.9]}, "top_over_the_lowest_form_eV": {"r²SCAN": 1.67}}, {"hop": 2, "between_forms": ["H", "G"], "atoms_that_move_A": [["N", 1.41]], "N_at_the_top": {"height_A": 0.17, "neighbours_A": {"Ti": [1.86, 1.89], "Ir": [1.91, 2.0]}, "next_atom_beyond_those_A": 2.43, "Voronoi_volume_A3": 9.2, "Bader_charge_e": -1.26}, "top_over_its_two_ends_eV": {"r²SCAN": [0.28, 0.44]}, "top_over_the_lowest_form_eV": {"r²SCAN": 1.73}}, {"hop": 3, "between_forms": ["G", "F"], "atoms_that_move_A": [["N", 1.45]], "N_at_the_top": {"height_A": 0.09, "neighbours_A": {"Ir": [1.92, 2.09], "Ti": [1.93, 1.94]}, "next_atom_beyond_those_A": 2.43, "Voronoi_volume_A3": 9.2, "Bader_charge_e": -1.27}, "top_over_its_two_ends_eV": {"r²SCAN": [0.45, 0.58]}, "top_over_the_lowest_form_eV": {"r²SCAN": 1.74}}, {"hop": 4, "between_forms": ["B", "C"], "atoms_that_move_A": [["N", 2.73]], "N_at_the_top": {"height_A": 0.45, "neighbours_A": {"Ti": [1.83, 1.85], "Ir": [1.89]}, "next_atom_beyond_those_A": 2.27, "Voronoi_volume_A3": 9.7, "Bader_charge_e": -1.28}, "top_over_its_two_ends_eV": {"r²SCAN": [1.78, 1.53]}, "top_over_the_lowest_form_eV": {"r²SCAN": 1.96}}], "lowest_route_along_[-101]": {"hops_in_a_repeat": 9, "repeat_A": {"[-101]": 5.44, "[1-21]": 9.42}, "highest_hop": 4, "migration_barrier_eV": {"r²SCAN": 1.96, "PBEsol": 2.19, "RPBE": 1.83}}, "lowest_route_along_[1-21]": {"hops_in_a_repeat": 9, "repeat_A": {"[-101]": 5.44, "[1-21]": 9.42}, "highest_hop": 4, "migration_barrier_eV": {"r²SCAN": 1.96, "PBEsol": 2.19, "RPBE": 1.83}}}], "result": {"in the perfect crystal": {"carried_in_r²SCAN_by": "N as an interstitial", "activation_energy_eV": {"r²SCAN": 2.26, "PBEsol": 2.1, "RPBE": 2.01}}, "along [-101]": {"carried_in_r²SCAN_by": "N as an interstitial", "activation_energy_eV": {"r²SCAN": 1.96, "PBEsol": 2.19, "RPBE": 1.83}}, "along [1-21]": {"carried_in_r²SCAN_by": "N as an interstitial", "activation_energy_eV": {"r²SCAN": 1.96, "PBEsol": 2.19, "RPBE": 1.83}}, "segregation_energy_eV_negative_if_bound": {"r²SCAN": -2.58, "PBEsol": -2.82, "RPBE": -2.42}, "easiest_top_over_the_lowest_state_in_the_perfect_crystal_eV": {"r²SCAN": -0.62, "PBEsol": -0.63, "RPBE": -0.59}, "easiest_direction_less_the_perfect_crystal_eV": {"r²SCAN": -0.3, "PBEsol": 0.08, "RPBE": -0.18}, "agreement": "The methods disagree on the sign. In r²SCAN and RPBE the activation energy is lower along the interface. In PBEsol the activation energy is higher along the interface. They span 0.38 eV, or 127% of the largest.", "with_the_segregation_energy_counted": {"about": "That difference plus the segregation energy is the change in the activation energy of the flux of N, while it's dilute and in equilibrium with the perfect crystal. A strongly bound one soon fills its sites, and then gains less.", "easiest_direction_less_the_perfect_crystal_eV": {"r²SCAN": -2.88, "PBEsol": -2.73, "RPBE": -2.6}, "agreement": "The methods agree on the sign. In r²SCAN, PBEsol and RPBE that flux has a lower activation energy along the interface. They span 0.28 eV, or 10% of the largest."}, "log10_rates": {"about": "The common logarithm of (kT/h) exp(−E/kT), per second, with that activation energy as E. The prefactor is assumed, and entropies and correlation are left out, so it may be off by a few powers of ten.", "at_100_C": {"easiest direction": {"r²SCAN": -13.6, "PBEsol": -16.7, "RPBE": -11.8, "spread": 4.9}, "perfect crystal": {"r²SCAN": -17.6, "PBEsol": -15.5, "RPBE": -14.3, "spread": 3.3}}, "at_400_C": {"easiest direction": {"r²SCAN": -1.5, "PBEsol": -3.2, "RPBE": -0.6, "spread": 2.6}, "perfect crystal": {"r²SCAN": -3.8, "PBEsol": -2.6, "RPBE": -1.9, "spread": 1.9}}}}, "structures": {"of": "N as an interstitial, at the interface, relaxed in r²SCAN", "cell_A": [[10.8748, 0.0, 0.0], [-5.4374, 9.4178, 0.0], [5.4374, -3.1393, 22.7769]], "interface_at_z_A": 11.39, "symbols": "Ir Ir Ir Ir Ir Ir Ir Ir Ir Ir Ir Ir Ir Ir Ir Ir N N N N N N N N N N N N N Ti Ti Ti Ti Ti Ti Ti Ti Ti Ti Ti Ti Ti Ir Ir Ir Ir Ir Ir Ir Ir Ir Ir Ir Ir Ir Ir Ir Ir Ir Ir Ir Ir Ir Ir Ir Ir Ir Ir Ir Ir Ir Ir Ir Ir Ir Ir Ir Ir Ir Ir Ir Ir Ir Ir Ir Ir Ir Ir Ir Ir Ir Ir Ir Ir Ir Ir Ir Ir Ir Ir Ir Ir Ir Ir Ir Ir Ir Ir Ir Ir Ir Ir Ir Ir Ir Ir Ir Ir Ir Ir Ir Ir Ti Ti Ti Ti Ti Ti Ti Ti Ti Ti Ti Ti Ti N N N N N N N N N N N N N Ti Ti Ti Ti Ti Ti Ti Ti Ti Ti Ti Ti Ti N N N N N N N N N N N N N Ti Ti Ti Ti Ti Ti Ti Ti Ti Ti Ti Ti Ti N", "lowest_form_A": [[-0.0, 6.28, 21.84], [4.01, -0.76, 21.88], [2.68, 1.65, 21.89], [1.41, 3.98, 21.88], [2.77, 6.32, 21.88], [6.72, -0.77, 21.88], [5.36, 1.6, 22.01], [4.14, 3.97, 22.01], [5.53, 6.27, 21.89], [9.54, -0.8, 21.83], [8.1, 1.49, 21.89], [6.81, 3.85, 22.01], [8.18, 6.21, 21.88], [12.23, -0.75, 21.83], [10.84, 1.55, 21.83], [9.53, 3.86, 21.88], [10.06, 3.41, 18.51], [12.15, 1.18, 18.54], [2.07, 4.09, 18.52], [14.24, -1.0, 18.51], [4.22, 1.89, 18.58], [4.96, 4.81, 18.58], [-0.0, 6.28, 18.48], [6.3, -0.26, 18.52], [7.12, 2.71, 18.58], [7.94, 5.58, 18.52], [8.32, -2.42, 18.51], [9.21, 0.51, 18.54], [11.26, -1.7, 18.54], [8.82, 2.23, 19.69], [10.87, -0.0, 19.68], [11.68, 2.86, 19.7], [12.95, -2.13, 19.7], [2.96, 0.66, 19.69], [3.66, 3.53, 19.69], [9.62, 5.13, 19.69], [5.07, -1.48, 19.69], [5.98, 1.4, 19.69], [6.66, 4.48, 19.69], [1.62, 5.77, 19.69], [8.0, -0.73, 19.7], [4.53, 6.53, 19.69], [-4.08, 8.66, 1.37], [-0.03, 1.56, 1.37], [-1.41, 3.92, 1.4], [-2.73, 6.32, 1.4], [-1.34, 8.67, 1.4], [2.7, 1.57, 1.36], [1.32, 3.9, 1.4], [-0.0, 6.28, 1.44], [1.4, 8.61, 1.4], [5.46, 1.57, 1.36], [4.06, 3.9, 1.36], [2.74, 6.24, 1.4], [4.1, 8.62, 1.37], [8.16, 1.56, 1.36], [6.78, 3.94, 1.36], [5.44, 6.29, 1.36], [-2.72, 7.87, 3.59], [1.35, 0.79, 3.57], [-0.02, 3.13, 3.59], [-1.38, 5.5, 3.6], [0.0, 7.86, 3.6], [4.07, 0.8, 3.59], [2.71, 3.14, 3.59], [1.36, 5.48, 3.6], [2.73, 7.84, 3.59], [6.8, 0.78, 3.59], [5.43, 3.14, 3.59], [4.08, 5.48, 3.59], [5.44, 7.85, 3.57], [9.51, 0.78, 3.57], [8.14, 3.13, 3.59], [6.79, 5.5, 3.59], [-1.38, 7.08, 5.78], [2.72, 0.01, 5.8], [1.35, 2.34, 5.8], [-0.01, 4.69, 5.78], [1.37, 7.07, 5.78], [5.45, 0.01, 5.8], [4.08, 2.35, 5.81], [2.71, 4.69, 5.8], [4.08, 7.06, 5.8], [8.17, 0.01, 5.8], [6.8, 2.36, 5.81], [5.42, 4.71, 5.81], [6.78, 7.08, 5.8], [10.87, 0.0, 5.8], [9.5, 2.35, 5.8], [8.13, 4.72, 5.8], [-0.01, 6.28, 7.9], [4.1, -0.75, 7.99], [2.72, 1.57, 8.03], [1.34, 3.89, 7.99], [2.72, 6.24, 7.99], [6.83, -0.78, 7.99], [5.45, 1.59, 8.02], [4.07, 3.9, 8.02], [5.42, 6.27, 8.03], [9.52, -0.8, 8.02], [8.15, 1.58, 8.03], [6.77, 3.94, 8.02], [8.12, 6.31, 7.99], [12.24, -0.76, 8.02], [10.85, 1.57, 8.02], [9.47, 3.94, 7.99], [1.35, 5.44, 10.1], [0.04, 7.88, 10.11], [4.14, 0.78, 10.3], [2.67, 3.1, 10.31], [4.03, 5.45, 10.3], [2.76, 7.78, 10.3], [6.85, 0.77, 10.3], [5.43, 3.14, 10.35], [6.77, 5.55, 10.31], [5.46, 7.87, 10.35], [9.51, 0.75, 10.35], [8.12, 3.21, 10.3], [-1.42, 5.52, 10.11], [-2.69, 7.94, 10.31], [1.32, 0.81, 10.35], [-0.1, 3.13, 10.31], [7.48, 7.19, 12.5], [9.65, 4.97, 12.54], [4.92, -1.44, 12.54], [0.9, 2.87, 12.5], [1.74, 5.86, 12.54], [7.93, -0.66, 12.5], [2.88, 0.72, 12.49], [3.81, 3.64, 12.49], [4.62, 6.55, 12.48], [10.87, -0.01, 12.51], [5.8, 1.47, 12.49], [6.69, 4.29, 12.5], [8.8, 2.13, 12.48], [-1.69, 6.72, 13.65], [0.46, 4.59, 13.65], [1.23, 7.52, 13.65], [2.55, 2.4, 13.68], [3.37, 5.32, 13.68], [9.6, -1.19, 13.65], [4.58, 0.25, 13.68], [5.44, 3.14, 13.7], [6.25, 6.0, 13.68], [12.53, -0.52, 13.65], [7.51, 1.0, 13.68], [8.36, 3.84, 13.68], [10.48, 1.69, 13.65], [7.93, 5.54, 14.86], [10.05, 3.36, 14.86], [-0.0, 6.27, 14.88], [12.14, 1.19, 14.87], [2.1, 4.1, 14.86], [2.93, 7.02, 14.86], [3.32, -0.97, 14.86], [4.19, 1.92, 14.86], [5.0, 4.82, 14.86], [11.27, -1.7, 14.87], [6.27, -0.23, 14.86], [7.11, 2.66, 14.86], [9.2, 0.5, 14.87], [9.62, 5.06, 16.09], [11.72, 2.89, 16.09], [1.67, 5.79, 16.09], [2.93, 0.71, 16.1], [3.76, 3.61, 16.11], [4.59, 6.52, 16.1], [5.01, -1.45, 16.09], [5.86, 1.45, 16.11], [6.68, 4.34, 16.11], [12.95, -2.19, 16.09], [7.94, -0.71, 16.09], [8.79, 2.18, 16.1], [10.87, -0.0, 16.1], [8.37, 3.88, 17.34], [10.47, 1.69, 17.32], [0.42, 4.58, 17.33], [12.54, -0.5, 17.32], [2.51, 2.39, 17.34], [3.33, 5.31, 17.34], [9.19, 6.75, 17.34], [4.61, 0.23, 17.34], [5.44, 3.14, 17.38], [6.25, 6.04, 17.34], [6.69, -1.93, 17.33], [7.54, 0.98, 17.34], [9.6, -1.2, 17.32], [-0.01, 6.28, 11.35]], "top_of_the_easiest_route_A": [[-0.0, 6.28, 21.84], [4.01, -0.76, 21.88], [2.68, 1.65, 21.89], [1.41, 3.98, 21.88], [2.77, 6.32, 21.88], [6.72, -0.77, 21.88], [5.36, 1.6, 22.01], [4.14, 3.97, 22.01], [5.53, 6.27, 21.89], [9.54, -0.8, 21.83], [8.1, 1.49, 21.89], [6.81, 3.85, 22.01], [8.18, 6.21, 21.88], [12.23, -0.75, 21.83], [10.84, 1.55, 21.83], [9.53, 3.86, 21.88], [10.06, 3.41, 18.51], [12.15, 1.18, 18.54], [2.07, 4.09, 18.52], [14.24, -1.0, 18.51], [4.22, 1.89, 18.58], [4.96, 4.81, 18.58], [-0.0, 6.28, 18.48], [6.3, -0.26, 18.52], [7.12, 2.71, 18.58], [7.94, 5.58, 18.52], [8.32, -2.42, 18.51], [9.21, 0.51, 18.54], [11.26, -1.7, 18.54], [8.82, 2.23, 19.69], [10.87, -0.0, 19.68], [11.68, 2.86, 19.7], [12.95, -2.13, 19.7], [2.96, 0.66, 19.69], [3.66, 3.53, 19.69], [9.62, 5.13, 19.69], [5.07, -1.48, 19.69], [5.98, 1.4, 19.69], [6.66, 4.48, 19.69], [1.62, 5.77, 19.69], [8.0, -0.73, 19.7], [4.53, 6.53, 19.69], [-4.07, 8.67, 1.37], [-0.02, 1.57, 1.37], [-1.4, 3.93, 1.4], [-2.72, 6.34, 1.39], [-1.33, 8.68, 1.39], [2.71, 1.58, 1.35], [1.32, 3.91, 1.39], [0.0, 6.29, 1.43], [1.41, 8.62, 1.39], [5.47, 1.58, 1.36], [4.07, 3.91, 1.36], [2.75, 6.25, 1.4], [4.1, 8.63, 1.37], [8.17, 1.57, 1.36], [6.79, 3.95, 1.36], [5.45, 6.3, 1.36], [-2.7, 7.89, 3.57], [1.36, 0.81, 3.57], [-0.01, 3.15, 3.59], [-1.36, 5.52, 3.59], [0.01, 7.88, 3.58], [4.09, 0.81, 3.57], [2.73, 3.15, 3.58], [1.37, 5.5, 3.59], [2.74, 7.86, 3.58], [6.81, 0.8, 3.58], [5.45, 3.16, 3.58], [4.1, 5.5, 3.58], [5.46, 7.87, 3.57], [9.52, 0.8, 3.58], [8.15, 3.15, 3.59], [6.81, 5.52, 3.58], [-1.35, 7.1, 5.78], [2.74, 0.03, 5.79], [1.37, 2.37, 5.8], [0.0, 4.73, 5.78], [1.38, 7.09, 5.76], [5.47, 0.03, 5.79], [4.09, 2.37, 5.79], [2.73, 4.71, 5.78], [4.1, 7.09, 5.78], [8.19, 0.03, 5.79], [6.82, 2.39, 5.8], [5.45, 4.73, 5.79], [6.81, 7.11, 5.78], [10.89, 0.03, 5.8], [9.53, 2.38, 5.8], [8.16, 4.75, 5.79], [0.02, 6.32, 7.94], [4.13, -0.72, 8.0], [2.75, 1.6, 8.02], [1.34, 3.93, 7.99], [2.72, 6.28, 7.94], [6.86, -0.75, 7.97], [5.48, 1.6, 8.0], [4.09, 3.92, 7.96], [5.48, 6.32, 7.97], [9.55, -0.76, 8.03], [8.17, 1.61, 8.03], [6.8, 3.96, 8.0], [8.17, 6.35, 7.98], [12.27, -0.73, 8.02], [10.87, 1.6, 8.03], [9.5, 3.98, 8.0], [1.34, 5.5, 10.16], [0.09, 7.87, 10.15], [4.16, 0.83, 10.33], [2.66, 3.13, 10.26], [4.12, 5.49, 9.99], [2.78, 7.8, 10.27], [6.88, 0.79, 10.31], [5.48, 3.14, 10.26], [6.83, 5.58, 10.27], [5.5, 7.91, 10.36], [9.54, 0.79, 10.34], [8.15, 3.25, 10.3], [-1.33, 5.61, 10.17], [-2.64, 7.96, 10.3], [1.35, 0.84, 10.36], [-0.06, 3.19, 10.29], [7.5, 7.18, 12.5], [9.63, 4.9, 12.49], [4.92, -1.47, 12.49], [0.89, 2.86, 12.51], [1.89, 5.78, 12.52], [7.92, -0.69, 12.5], [2.88, 0.65, 12.5], [3.77, 3.42, 12.51], [4.7, 6.71, 12.5], [10.88, 0.03, 12.51], [5.8, 1.44, 12.49], [6.58, 4.32, 12.47], [8.76, 2.12, 12.47], [-1.69, 6.67, 13.61], [0.47, 4.58, 13.61], [1.24, 7.47, 13.6], [2.51, 2.34, 13.72], [3.32, 5.29, 13.92], [9.59, -1.15, 13.7], [4.58, 0.2, 13.66], [5.42, 3.11, 13.72], [6.24, 6.01, 13.7], [12.53, -0.54, 13.66], [7.5, 0.98, 13.68], [8.32, 3.84, 13.65], [10.46, 1.69, 13.66], [7.94, 5.53, 14.85], [10.03, 3.36, 14.86], [0.0, 6.25, 14.8], [12.12, 1.16, 14.89], [2.06, 4.07, 14.91], [2.91, 7.02, 14.91], [3.34, -1.01, 14.86], [4.18, 1.87, 14.9], [4.97, 4.82, 14.93], [11.28, -1.68, 14.9], [6.26, -0.26, 14.84], [7.11, 2.65, 14.86], [9.19, 0.51, 14.88], [9.62, 5.06, 16.08], [11.71, 2.88, 16.1], [1.65, 5.79, 16.1], [2.93, 0.68, 16.11], [3.76, 3.59, 16.14], [4.58, 6.52, 16.12], [5.01, -1.47, 16.08], [5.86, 1.44, 16.11], [6.68, 4.34, 16.11], [12.96, -2.2, 16.1], [7.93, -0.71, 16.1], [8.78, 2.19, 16.11], [10.86, -0.0, 16.11], [8.36, 3.87, 17.34], [10.47, 1.7, 17.32], [0.41, 4.59, 17.34], [12.55, -0.51, 17.32], [2.51, 2.39, 17.34], [3.33, 5.3, 17.36], [9.19, 6.75, 17.32], [4.61, 0.22, 17.35], [5.44, 3.13, 17.39], [6.26, 6.04, 17.34], [6.68, -1.93, 17.33], [7.53, 0.97, 17.33], [9.6, -1.2, 17.32], [4.21, 5.08, 11.84]]}, "run_times": ["search for forms and paths on the learned potential PET-MAD, 11 runs (108 to 188 atoms): 3 to 517 s each on 8 vCPUs (AMD EPYC, Intel Xeon).", "search for forms and paths on the learned potential PET-MAD (188 atoms): 3,320 s on 16 vCPUs (AMD EPYC).", "r²SCAN relaxations of forms, paths and saddles in the DFT code, 19 runs (187 to 188 atoms): 393 to 5,279 s each on 16 vCPUs (AMD EPYC, Intel Xeon).", "r²SCAN single point, with a search for lower electronic states, in the DFT code, 17 runs (108 to 188 atoms): 39 to 127 s each on one H100.", "PBEsol stresses of the perfect crystal, for its lattice, in the DFT code (1 atoms): 5 s on 16 vCPUs (AMD EPYC).", "PBEsol single point, with a search for lower electronic states, in the DFT code, 5 runs (108 to 188 atoms): 26 to 73 s each on one H100.", "RPBE stresses of the perfect crystal, for its lattice, in the DFT code (1 atoms): 5 s on 16 vCPUs (AMD EPYC).", "RPBE single point, with a search for lower electronic states, in the DFT code, 5 runs (108 to 188 atoms): 23 to 76 s each on one H100.", "PBEsol single point, with a search for lower electronic states, in the DFT code, in which at least one calculation stopped for want of memory: 637 s on 16 vCPUs (Intel Xeon).", "PBEsol single point, with a search for lower electronic states, in the DFT code (188 atoms): 821 s on 16 vCPUs (AMD EPYC).", "RPBE single point, with a search for lower electronic states, in the DFT code (188 atoms): 761 s on 16 vCPUs (AMD EPYC).", "r²SCAN single point, with a search for lower electronic states, in the DFT code, 2 runs (108 to 187 atoms): 49 to 126 s each on one H200.", "PBEsol single point, with a search for lower electronic states, in the DFT code, 2 runs (108 to 187 atoms): 20 to 70 s each on one H200.", "RPBE single point, with a search for lower electronic states, in the DFT code, 2 runs (108 to 187 atoms): 27 to 78 s each on one H200.", "r²SCAN relaxations of forms, paths and saddles in the DFT code, 4 runs (108 to 109 atoms): 293 to 2,140 s each on 8 vCPUs (AMD EPYC, Intel Xeon)."]}